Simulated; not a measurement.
{"film": "amorphous In–Ga–Zn oxide (In:Ga:Zn = 1:3:6)", "defect": "one F in place of an O", "series": "F atoms in place of O in amorphous In–Ga–Zn oxide (In:Ga:Zn = 1:3:6), from site to site", "method": "Plane-wave PAW DFT in our DFT code, at the one k-point (¼, ¼, ¼) and at the film's own fixed lattice. r²SCAN found the structures, with the middle of a smooth cutoff at 330 eV in the searches and then at 540 eV. HSE06, DD-PBE0 and HISS are single points at those structures, at 510 eV. DD-PBE0 has 1/ε∞ = 0.288 of exact exchange, by the film's calculated ε∞, and HISS is a double range-separated hybrid. An even number of electrons was relaxed without spin, and then tested for a lower magnetic state in r²SCAN, but not in the hybrids. \"HSE06, relaxed\" is no single point, but has each structure converged again in HSE06. At each charge DFT relaxed starting structures about the site. Where a first round of those gave a form of the wanted sort, with an even number of electrons, a learned potential proposed more. The lowest form of that sort was taken, which needn't be the lowest in the cell. Where hops were searched, it then settled, step by step, into any lower minimum that it reaches with its charge kept, either over less than 0.2 eV or, if that minimum is no hop away, by a way no higher than its lowest hop. The film wasn't annealed about it. At +1 it's the ion F⁻ at the chosen O's site, or within 2.5 Å of it. At −1, r²SCAN searched for a form that traps two further electrons on metals, of which one lies within 4.2 Å of that site or of the ion. Where there is none, or the level (+1/−1) lies over the conduction edge, it's a shallow donor as far as this search shows, and any such trap is at most metastable. Its starts had the ion at or beside its site, so that form and level are for an ion that has had no time to diffuse away. Parting into a neutral vacancy and a distant ion is often lower, and is estimated apart, where both were calculated. That adds the vacancy's formation energy to that of the added ion that is its cell's lowest in r²SCAN, with no interaction or barrier. Charge 0 wasn't searched, since all three traps of one electron that we tested gave it to the band in a larger cell. A hop moves the defect by over 1.5 Å, or changes which anions are bonded to each other. It keeps its charge all the way, and in r²SCAN has a barrier back of at least 0.15 eV. Ways on which the charge leaves for a band weren't aimed at, and don't count. A move of under 2.5 Å counts only if the ion both loses a metal and gains one. Changing places with an O was hardly searched. A hop may only cross the void that it's in, and leaving that can take several times as much, so the lowest doesn't show how mobile it is. Its hops were aimed at places between the film's atoms. Most leave its own site vacant, though an O may move in. Those by way of a second vacancy, which may be far lower, weren't searched. A hop's barrier is r²SCAN's highest saddle over the start, with no zero-point energy or correction for images. Where it has several, those within 0.1 eV of that one were tested too, and some lower ones, as where its prefactor is large. Its rate adds the waiting time over any of them that lengthens the wait by a quarter or more in some method. An untested one may still be the slowest. A rate is along that one way, and counts no time in any minimum but the start. A hop's end may fall further. A single hop may be undone, so these aren't the activation energies of diffusion. Climbing-image nudged elastic bands (NEBs) ran towards the likeliest neighbouring minima. A saddle was sought at each hump, and any that converged was relaxed down both sides, until saddles, or NEBs with no hump, joined the two ends, or a few rounds had run. The lowest hops found are given, with each sort of end in turn. Rates are from harmonic transition-state theory with quantum modes and no thermal expansion, times Skodje and Truhlar's tunnelling factor for a parabolic barrier. A prefactor is one saddle's rate divided by exp(−barrier/kT), so it includes the zero-point energy, which the barrier leaves out. Every method's rate has r²SCAN's prefactor, in which any other mode within 15 cm⁻¹ of zero counts as 15. The modes are the whole cell's, at the lower cutoff. Structures and charges are r²SCAN's. A way that was still unjoined after a few rounds of NEBs was dropped, unless those put it under every joined hop, in which case more were run. In, Ga and Zn count as bonded to O, F or N within 2.65, 2.35 and 2.5 Å, and to Cl within 0.35 more. Two anions are bonded within 2.1 Å, or 2.3 with Cl. A metal's count of O leaves out an added O₂. Its bond to O is broken or made if it passes that length by 0.15 Å on both sides.", "film's_making": "The film is modelled by 8 cubic, periodic and stoichiometric cells of 154 atoms, with no surface and no hydrogen of their own. A learned potential cooled each from a melt, at 10 K/ps from 1,900 to 700 K, at no pressure. r²SCAN relaxed the cells to zero pressure, though a cube keeps a shear stress of about 1 GPa, and aged them: it put a vacancy (neutral, and +2) or a proton at each O, or a hydride beside each metal atom, relaxed, undid that and relaxed again, and kept any form that was over 0.04 eV lower with no O–O or metal–metal bond. A wider search can still find lower ones. A sputtered or ALD film isn't made so, and its structure may differ.", "known_errors": "At 14 sites of seven such defects in two compositions, r²SCAN's search was repeated with about twice the starts and paths. Two, of F and Cl in an O's place, found lower starts and hadn't ended. Of the others' 14 lowest barriers, eight stayed within 0.05 eV, and six fell, by 3 to 23%, so a lower hop is often missed. Converged again in cells four times as large, in r²SCAN at the lower cutoff, 13 barriers moved by 0.06 eV (root mean square; 4% of their mean), and one of them by about 20%. Another, which moves 26 atoms, didn't converge there. At the same structures, 94 r²SCAN barriers, none of them O₂'s, differed in VASP by 0.05 eV (root mean square; 4% of their mean), and the oxide ion's by 9%. Against the RPA at the same structures, 131 barriers of F, Cl, N₂ and the oxide ion differed by 8% in r²SCAN, 4% in HSE06, 5% in DD-PBE0 and 14% in HISS (root mean squares, over their mean of 1.3 eV). These defects' prefactors weren't tested, and nor was the harmonic approximation.", "lab_check": "We know of no measured barrier or rate that is surely this defect's, so these values are unchecked.", "cell": {"atoms": "In7 Ga21 Zn42 O84", "side_Å": 12.53, "film's_density_g/cm³": 5.44}, "site": "cell 1, site 88 (Ga2Zn), an O that was chosen at random, apart from its cell's others", "charges": [{"charge": "+1", "start": {"it_is": "a fluoride ion", "its_anions": [{"atom": "F", "its_metals_(and_how_many_O_each_has)": "Ga at 1.86 Å (3 O), Ga at 2.26 Å (4 O), Zn at 2.35 Å (4 O)", "Bader_charge_e": -0.8}]}, "search": "18 relaxations at neighbouring places, 11 NEBs and 12 saddles, some of which may be the same", "hops": [{"hop": "F moves to another place", "its_move_Å": 3.23, "its_metals": {"kept": "Ga", "lost": "GaZn", "gained": "Zn2"}, "from_its_site_at_the_start_and_the_end_Å": [0.2, 3.4], "an_O_ends_within_1_Å_of_where_it_was": false, "saddles_on_the_way": 2, "film's_change": {"furthest_move": "F by 3.23 Å", "move_over_0.5_Å": "1 F, 2 O and 1 Zn", "bonds_broken": "5 Zn–O", "bonds_made": "3 Zn–O"}, "saddle": {"its_unstable_mode_moves_most": "O", "its_anions": [{"atom": "F", "its_metals_(and_how_many_O_each_has)": "Ga at 1.79 Å (3 O)", "Bader_charge_e": -0.78}], "moving_O's_metals": "Ga at 1.80 Å (3 O), Ga at 1.81 Å (4 O), Zn at 2.47 Å (5 O)", "atoms_within_3.5_Å_of_the_moving_O_xyz": "O 0.00 0.00 0.00; Ga 1.21 -1.28 -0.34; Ga -1.73 0.39 -0.40; Zn -0.76 0.27 2.33; O -1.25 2.13 -0.90; Zn 0.69 2.08 -1.60; O -2.42 0.51 1.34; O 2.78 -0.49 0.35; O 0.32 1.99 2.03; O 0.72 -2.72 0.65; F 1.61 -1.38 -2.08; O -2.65 -1.00 -1.14; Zn 2.18 0.30 2.17; O 0.83 -0.57 3.12; Zn -1.03 3.01 0.92", "imaginary_wavenumber_cm⁻¹": 94}, "end": {"it_is": "a fluoride ion", "its_anions": [{"atom": "F", "its_metals_(and_how_many_O_each_has)": "Ga at 1.95 Å (3 O), Zn at 2.16 Å (3 O), Zn at 2.21 Å (5 O)", "Bader_charge_e": -0.77}]}, "end_over_the_start_eV": {"r²SCAN": 0.26, "HSE06": 0.32, "DD-PBE0": 0.35, "HISS": 0.39, "HSE06, relaxed": 0.31}, "barrier_eV": {"r²SCAN": 0.47, "HSE06": 0.48, "DD-PBE0": 0.48, "HISS": 0.4, "HSE06, relaxed": 0.48}, "barrier's_range_across_methods": {"eV": 0.08, "percent_of_their_mean": 18}, "zero-point_change_eV": 0.03, "other_saddles_that_slow_it": [{"over_r²SCAN's_highest_eV": {"r²SCAN": -0.01, "HSE06": -0.02, "DD-PBE0": 0.0, "HISS": 0.04}, "imaginary_wavenumber_cm⁻¹": 79, "zero-point_change_eV": 0.01, "prefactor_THz": {"100 °C": 9.5, "250 °C": 11.0, "400 °C": 11.0}}], "rates": {"100 °C": {"prefactor_THz": 6.1, "log10_of_the_rate_per_second": {"r²SCAN": 6.2, "HSE06": 6.1, "DD-PBE0": 6.1, "HISS": 6.9, "HSE06, relaxed": 6.2}, "range_in_decades": 0.8}, "250 °C": {"prefactor_THz": 7.6, "log10_of_the_rate_per_second": {"r²SCAN": 8.1, "HSE06": 8.1, "DD-PBE0": 8.0, "HISS": 8.6, "HSE06, relaxed": 8.1}, "range_in_decades": 0.5}, "400 °C": {"prefactor_THz": 8.3, "log10_of_the_rate_per_second": {"r²SCAN": 9.2, "HSE06": 9.1, "DD-PBE0": 9.1, "HISS": 9.5, "HSE06, relaxed": 9.2}, "range_in_decades": 0.4}}, "notes": ["Its rates count the other saddle given too, while the barrier and the prefactor beside them are those of r²SCAN's highest alone. A height over it is from single points at both saddles, as the search left them, with spin tested only at a narrow gap. Relaxed HSE06 takes HSE06's."]}], "barriers_of_the_other_hops_that_were_found,_in_r²SCAN_at_the_lower_cutoff_eV": [1.1, 1.97, 1.99, 1.99, 2.17]}], "note_on_the_runs": "A run of rough relaxations has up to four, with the time of all and the steps of the longest.", "run_times": ["rough r²SCAN relaxations of a search, in our DFT code, 5 runs (154 atoms): 673 to 1,332 s each on 4 vCPUs (AMD EPYC, Intel Xeon).", "rough r²SCAN bands, with their saddles and descents, in our DFT code, 11 runs (154 atoms): 315 to 2,362 s each on 4 vCPUs (AMD EPYC, Intel Xeon).", "r²SCAN saddle search and single point, in our DFT code (154 atoms): 290 s on 8 vCPUs (Intel Xeon).", "single points in HSE06, DD-PBE0, HISS, with the search for lower states, in our DFT code, 2 runs (154 atoms): 1,520 to 1,824 s each on 16 vCPUs (Intel Xeon).", "HSE06 saddle search and single point, in our DFT code (154 atoms): 551 s on 16 vCPUs (AMD EPYC).", "r²SCAN relaxation and single point, in our DFT code (154 atoms): 468 s on 8 vCPUs (Intel Xeon).", "HSE06 relaxation and single point, in our DFT code (154 atoms): 410 s on 16 vCPUs (AMD EPYC).", "the whole cell's rough r²SCAN force constants, by finite differences, in our DFT code, 3 runs (154 atoms): 169 to 208 s each on one H100.", "single points in r²SCAN, HSE06, DD-PBE0, HISS, with the search for lower states, in our DFT code, 2 runs (154 atoms): 39 to 47 s each on one H100."]}